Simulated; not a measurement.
{"series": "Pairs of C on a site of N with a defect on a site of B in zinc-blende BN, at the charge -2", "what_changes": "the partner", "about": "These values are gathered from the members' own records, and the series may have further members that aren't given here. A pair of members is compared in the methods that have both. The methods disagree on it if two put it in opposite orders, each by more than any stated margin, and it's otherwise too close to tell if one is within that margin. Signs are counted likewise. A percentage is null where the mean size is within the margin. Agreement between methods doesn't show that they're right.", "quantities": [{"quantity": "the relaxation volume with the Fermi level tied to the valence band's edge, in Å³", "methods_and_checks": ["Plane-wave PAW DFT, from supercells' stresses, with each method on its own lattice. Against measurements, and as a share of their mean size, HSE06 missed the volumes of 12 dopants in Si, Ge, GaAs and diamond by 20% on average, the pressure shifts of 16 levels in Si, Ge, GaAs and InP by 19%, and the traceless dipoles of 6 defects in Si and diamond by 26%, with every clear sign right. Most of those levels' shifts are largely the band's own. No other host was checked, and so no oxide or nitride."], "members": [{"member": "Be on a site of B", "note": "In the search this pair lay above its separated parts at every Fermi level, so it isn't bound, and would last only while they can't move.", "HSE06": 5.4, "DD-r²SCAN": 5.5, "r²SCAN": 5.5}, {"member": "a vacancy of B", "HSE06": 3.2, "DD-r²SCAN": 3.3, "r²SCAN": 3.3}], "agreement": {"margin": 0.7, "all methods": {"on_each_member's_sign": {"agree": 2, "disagree": 0}, "on_each_pair's_order": {"agree": 1, "disagree": 0}}, "DD-r²SCAN against HSE06": {"on_each_member's_sign": {"agree": 2, "disagree": 0}, "on_each_pair's_order": {"agree": 1, "disagree": 0}, "mean_difference": 0.1, "mean_absolute_difference_as_percent_of_the_mean_size": 2.3, "mean_absolute_difference_in_changes_between_members_as_percent_of_their_mean_size": 0.0}, "r²SCAN against HSE06": {"on_each_member's_sign": {"agree": 2, "disagree": 0}, "on_each_pair's_order": {"agree": 1, "disagree": 0}, "mean_difference": 0.1, "mean_absolute_difference_as_percent_of_the_mean_size": 2.3, "mean_absolute_difference_in_changes_between_members_as_percent_of_their_mean_size": 0.0}}}]}